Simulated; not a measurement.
{"title": "Mg (adatom) + Al (top layer) → Mg (top layer) + Al (adatom), on AlN(10-10)", "sort": "incorporation of an adatom", "process": "epitaxy on AlN from the vapour, or its doping, pretreatment or contamination", "equation": "Mg (adatom) + Al (top layer) → Mg (top layer) + Al (adatom)", "surface": "AlN(10-10): the unreconstructed m-plane. It is clean.", "series": [{"series": "incorporation of an adatom, as the crystal changes (dopant: Mg; its sublattice: cation sites; face: (10-10); cover: none)", "what_changes": "the crystal", "here": "AlN"}, {"series": "incorporation of an adatom, as the dopant changes (its sublattice: cation sites; crystal: AlN; face: (10-10); cover: none)", "what_changes": "the dopant", "here": "Mg"}, {"series": "incorporation of an adatom, as the face changes (dopant: Mg; its sublattice: cation sites; crystal: AlN; cover: none)", "what_changes": "the face", "here": "(10-10)"}], "method": {"slab": "The slab has 6 atomic layers, and was built at the bulk's r²SCAN+rVV10 lattice constants. Its lowest two layers are held, as is the underside's ending of H. The top's reconstruction and cover were chosen, and weren't tested against others. For this record DFT relaxed all but the 48 held atoms of the slab's 113 (Al₄₈MgN₄₈H₁₆), in a periodic cell of 12.42 by 9.95 Å at 90° (1.23 nm²) that is 22.5 Å high.", "dft": "Plane-wave PAW DFT in our DFT code, with a cutoff of 510 eV (around which the plane waves fade out), a 2×2 mesh of k-points shifted from Γ by 0.5 and 0.5 of a step, Gaussian smearing of 0.02 eV and a dipole correction. Structures were converged on r²SCAN+rVV10's own forces, to 0.03 eV/Å unless a doubt says otherwise, by our optimiser, in which a learned potential only chooses the next point. Each energy is then a single point with a search for lower electronic states, magnetic ones included. The values in HSE06-D3(BJ), rev-vdW-DF2, RPBE and ωB97M-V are such single points on r²SCAN+rVV10's structures, and not those methods' own minima or saddles. RPBE has no dispersion term, so can put a state that dispersion binds, as it does a large adsorbed molecule, far too high.", "search": "Where a state's sites or forms were searched, that was done with the potential PET-MAD (PET-MAD-S 1.6, learned from r²SCAN without spin), with D3(BJ) added. DFT relaxed the lowest few, and its lowest is given, passing over any that were seen to have split or swapped atoms. A lower form may exist. DFT also began from forms that like cases had found."}, "known_errors": ["This sort of energy hasn't been checked against measurements.", "On our structures, mostly of non-metals, VASP's single points repeated 133 of r²SCAN+rVV10's barriers to 0.008 eV on average (1% of their mean size), and 159 reaction energies to 0.012 eV (1%). A finer k-mesh moved such values by under 0.01 eV on average (under 1%), and by 0.17 eV at most.", "Energies are electronic ones, extrapolated to no smearing, with no zero-point, thermal or entropy terms and no spin–orbit coupling. They hold for this slab and coverage, and the slab's size wasn't varied for this case."], "values": [{"quantity": "incorporation energy", "definition": "The change in energy as an adatom of Mg and one Al atom of the top layer swap roles, which is negative where that is favoured. Each adatom is in the lowest place that was found near the site, other than those in which it enters the lattice, which can be lower. The displaced atom is kept out of the dopant's own bonds, where it can lie lower. No path between the two was calculated.", "eV": {"r²SCAN+rVV10": 0.42, "HSE06-D3(BJ)": 0.43, "rev-vdW-DF2": 0.41, "RPBE": 0.41, "ωB97M-V": 0.3}, "agreement": "The slab's 4 methods with dispersion agree on the sign, and span 0.13 eV, or 31% of r²SCAN+rVV10's value. RPBE, without dispersion, has the same sign as r²SCAN+rVV10."}], "states": {"about": "All of these are r²SCAN+rVV10's, unless a key names another method. An atom's number is its place in the cell, and a bonded neighbour is any atom within about 1.3 times the sum of the covalent radii, which at a saddle can be a mere contact. A slab's gap and edges are those of the whole thin slab at its k-points, surface states and underside included, so they aren't the material's own. Those points omit Γ, so they can overstate even the slab's gap, and serve only to compare states. The dipole is the whole cell's, and is positive where its positive end is on top.", "each": [{"state": "Mg as an adatom", "formula": "Al₄₈MgN₄₈H₁₆", "forms_relaxed_by_dft": 2, "bonded_neighbours_Å": {"Mg113": "N14 2.06, Al2 2.77, Al18 3.08, Al19 3.08", "Al2": "N6 1.80, N23 1.93, N22 1.93, Mg113 2.77"}, "bader_charges_e": {"Mg113": 0.87, "Al2": 1.71}, "gap_eV": {"r²SCAN+rVV10": 1.83, "HSE06-D3(BJ)": 2.28}, "band_edges_from_the_vacuum_eV": {"r²SCAN+rVV10": {"highest_filled": -4.38, "lowest_empty": -2.56}, "HSE06-D3(BJ)": {"highest_filled": -4.57, "lowest_empty": -2.29}}, "dipole_e_Å": 1.05, "positions_Å": "Al2 4.66 2.60 13.81; N6 4.66 4.39 13.72; N14 4.66 -0.68 13.80; Al18 3.09 -0.03 12.93; Al19 6.22 -0.03 12.93; N22 3.13 1.86 12.88; N23 6.18 1.86 12.88; Mg113 4.65 0.43 15.54"}, {"state": "Mg in the top layer, and the Al atom that it displaced as an adatom nearby", "formula": "Al₄₈MgN₄₈H₁₆", "forms_relaxed_by_dft": 8, "bonded_neighbours_Å": {"Al113": "N6 1.79, Al10 2.93, Al27 2.97, Al26 2.97", "Mg2": "N23 1.97, N22 1.97, N6 2.06"}, "bader_charges_e": {"Al113": 0.86, "Mg2": 1.7}, "gap_eV": {"r²SCAN+rVV10": 2.27, "HSE06-D3(BJ)": 2.97}, "band_edges_from_the_vacuum_eV": {"r²SCAN+rVV10": {"highest_filled": -5.49, "lowest_empty": -3.22}, "HSE06-D3(BJ)": {"highest_filled": -5.87, "lowest_empty": -2.9}}, "dipole_e_Å": 1.18, "positions_Å": "Mg2 4.66 2.35 13.80; N6 4.66 4.41 13.89; Al10 4.66 7.64 13.59; N22 3.01 1.85 12.84; N23 6.30 1.85 12.84; Al26 3.09 4.92 12.93; Al27 6.22 4.92 12.93; Al113 4.66 5.35 15.41"}]}, "run_times": ["relaxations with the learned potential PET-MAD and D3(BJ), 2 runs (113 atoms): 92 to 218 s each on 8 vCPUs (AMD EPYC).", "r²SCAN+rVV10 relaxation in our DFT code, with the learned potential PET-MAD choosing the steps, 14 runs (113 atoms): 49 to 569 s each on 16 vCPUs (AMD EPYC, Intel Xeon).", "r²SCAN+rVV10 single point in our DFT code, with a search for lower electronic states, 14 runs (113 atoms): 141 to 570 s each on 16 vCPUs (AMD EPYC, Intel Xeon).", "rev-vdW-DF2 single point in our DFT code, with a search for lower electronic states, 2 runs (113 atoms): 77 to 79 s each on 16 vCPUs (AMD EPYC).", "RPBE single point in our DFT code, with a search for lower electronic states, 2 runs (113 atoms): 69 to 84 s each on 16 vCPUs (AMD EPYC).", "HSE06-D3(BJ) single point in our DFT code, with a search for lower electronic states (113 atoms): 432 s on 16 vCPUs (AMD EPYC).", "ωB97M-V single point in our DFT code, with a search for lower electronic states (113 atoms): 1,413 s on 16 vCPUs (AMD EPYC).", "HSE06-D3(BJ) single point in our DFT code, with a search for lower electronic states (113 atoms): 15 s on one H200.", "ωB97M-V single point in our DFT code, with a search for lower electronic states (113 atoms): 36 s on one H200."]}